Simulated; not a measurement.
{"series": "Wet etching by H₃O⁺ (hydrolysis), with 3 further water molecules: Si–SiH₃, with H or F on the centre", "what_changes": "the number of F groups on the centre", "about": "These values are gathered from the members' own records, and the series may have further members that aren't given here. A pair of members is compared in the methods that have both. The methods disagree on it if two put it in opposite orders, each by more than any stated margin, and it's otherwise too close to tell if one is within that margin. Signs are counted likewise. A percentage is null where the mean size is within the margin. Agreement between methods doesn't show that they're right.", "quantities": [{"quantity": "the free-energy barrier at 25 °C, in kJ/mol, as the largest rise from the separate reactants, their complex or an intermediate", "methods_and_checks": ["Each cluster is a free molecule, whose name gives the bond that breaks after a dash, or as atoms 1 and 2 of its SMILES, and one step's rate isn't a film's etch rate. The functionals' values are def2-TZVPD single points by PySCF 2.15.1, in SMD water unless another continuum is named, on B3LYP-D4's structures, which a learned potential proposed, and with B3LYP-D4's vibrations. Any CCSD(T) is Psi4 1.11's DLPNO, with MP2's correction to the basis limit and ωB97M-V's solvation. The separate reactants are the cluster alone, and the etchant with its waters, each at 1 mol/L but for water, which is pure. Every method's barrier is along the path whose top is the lowest found by ωB97M-V, though it may start from a minimum beside that path, and every method's highest free energy is on that same path, which needn't be the lowest by the other methods. These calculations missed their check against measurements. ωB97M-V's barriers are 13 kJ/mol (17%) off on average for molecules in water, and order 49 of 53 clearly different pairs rightly, but its differences are about as far off as the measured ones are large. Against films' etch rates it's 27 kJ/mol (30%) off for Si, Ge and their compounds, and 44 (54%) too low for metals' oxides. It orders only 24 of 35 clear pairs of films rightly, and wrongly makes nitride faster than silica in dilute HF, and Ge slower than Si in H₂O₂.", "H₃O⁺ has to stay beside the bond, and one of its own few waters attacks, so its barrier is probably higher than in a bath. ", "Water's own path also runs in such a bath, so a barrier above water's doesn't mean that this etchant slows the step."], "members": [{"member": "SiH₃–SiH₃", "note": "Direct.", "PBE0-D3(BJ)": 167.6, "r²SCAN-D4": 160.6, "LC-ωPBE-D3(BJ)": 180.9, "CCSD(T)": 184.8, "ωB97M-V in C-PCM": 177.3}, {"member": "SiH₂F–SiH₃", "note": "Associative.", "PBE0-D3(BJ)": 149.4, "r²SCAN-D4": 144.2, "LC-ωPBE-D3(BJ)": 164.0, "CCSD(T)": 169.7, "ωB97M-V in C-PCM": 176.9}, {"member": "SiHF₂–SiH₃", "note": "Associative.", "PBE0-D3(BJ)": 147.0, "r²SCAN-D4": 139.9, "LC-ωPBE-D3(BJ)": 163.2, "CCSD(T)": 164.9, "ωB97M-V in C-PCM": 182.1}, {"member": "SiF₃–SiH₃", "note": "Associative.", "PBE0-D3(BJ)": 167.7, "r²SCAN-D4": 157.9, "LC-ωPBE-D3(BJ)": 184.6, "CCSD(T)": 185.0, "ωB97M-V in C-PCM": 202.8}]}, {"quantity": "the path's highest free energy above the separate reactants at 25 °C, in kJ/mol", "methods_and_checks": ["Each cluster is a free molecule, whose name gives the bond that breaks after a dash, or as atoms 1 and 2 of its SMILES, and one step's rate isn't a film's etch rate. The functionals' values are def2-TZVPD single points by PySCF 2.15.1, in SMD water unless another continuum is named, on B3LYP-D4's structures, which a learned potential proposed, and with B3LYP-D4's vibrations. Any CCSD(T) is Psi4 1.11's DLPNO, with MP2's correction to the basis limit and ωB97M-V's solvation. The separate reactants are the cluster alone, and the etchant with its waters, each at 1 mol/L but for water, which is pure. Every method's barrier is along the path whose top is the lowest found by ωB97M-V, though it may start from a minimum beside that path, and every method's highest free energy is on that same path, which needn't be the lowest by the other methods. These calculations missed their check against measurements. ωB97M-V's barriers are 13 kJ/mol (17%) off on average for molecules in water, and order 49 of 53 clearly different pairs rightly, but its differences are about as far off as the measured ones are large. Against films' etch rates it's 27 kJ/mol (30%) off for Si, Ge and their compounds, and 44 (54%) too low for metals' oxides. It orders only 24 of 35 clear pairs of films rightly, and wrongly makes nitride faster than silica in dilute HF, and Ge slower than Si in H₂O₂.", "H₃O⁺ has to stay beside the bond, and one of its own few waters attacks, so its barrier is probably higher than in a bath. ", "Water's own path also runs in such a bath, so a barrier above water's doesn't mean that this etchant slows the step."], "members": [{"member": "SiH₃–SiH₃", "PBE0-D3(BJ)": 167.6, "r²SCAN-D4": 160.6, "LC-ωPBE-D3(BJ)": 180.9, "CCSD(T)": 184.8, "ωB97M-V in C-PCM": 177.3}, {"member": "SiH₂F–SiH₃", "PBE0-D3(BJ)": 149.4, "r²SCAN-D4": 144.2, "LC-ωPBE-D3(BJ)": 164.0, "CCSD(T)": 169.7, "ωB97M-V in C-PCM": 176.9}, {"member": "SiHF₂–SiH₃", "PBE0-D3(BJ)": 147.0, "r²SCAN-D4": 139.9, "LC-ωPBE-D3(BJ)": 163.2, "CCSD(T)": 164.9, "ωB97M-V in C-PCM": 182.1}, {"member": "SiF₃–SiH₃", "PBE0-D3(BJ)": 167.7, "r²SCAN-D4": 157.9, "LC-ωPBE-D3(BJ)": 184.6, "CCSD(T)": 185.0, "ωB97M-V in C-PCM": 202.8}]}]}